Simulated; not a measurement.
{"formula": "Y3SbS", "space_group": "Cmcm", "property": "magnetic ground state among collinear orders", "method": {"name": "r²SCAN+rVV10", "program": "dft", "known_error": "On metals with no moment on V to Ni or in an f shell in our tests, it told rightly whether a magnet has a net moment or is an antiferromagnet in 4 of 7, gave moments to 7 of 18 that have no magnetic order, and made weak magnets' moments several times too large. Its competing phases and elements may have used any of our builds. Put on one zero, their energies agreed within 0.13 meV per atom in nine of ten, but about one magnetic run in fifty ended in another state."}, "notes": ["The moments are spins alone, and a site's is that within a sphere whose radius is about 0.4 of its atom's shortest bond.", "A label such as Y2 counts that element's sites, in the structure's order.", "The values with spin–orbit coupling rest on a further run, with no atom moved and the spins started along c. All the others leave it out.", "The polarisation is averaged over about 0.1 eV."], "caution": "Some of these results are doubtful; see the notes after them.", "values": {"magnetic_order": "ferromagnetic", "kind_of_order_is_decided_in_this_method": false, "net_moment_μB_per_formula_unit": 0.48, "magnetisation_T": 0.043, "site_moments_μB": {"Y2": 0.06}, "spin_polarisation_at_fermi_level_percent": 24, "with_spin_orbit": {"net_spin_moment_μB_per_formula_unit": 0.44}, "without_it_on_the_same_k_points": {"net_spin_moment_μB_per_formula_unit": 0.44}, "list_of_orders": [{"order": "parallel spins", "energy_meV_per_magnetic_atom": 0}, {"order": "no moments", "energy_meV_per_magnetic_atom": 3.3}]}, "structure": {"cell": {"a": 4.118, "b": 12.507, "c": 9.932}, "sites": [["Y", "4c", 0, 0.0687, 0.25], ["Y", "8f", 0, 0.3626, 0.0533], ["Sb", "4c", 0, 0.7519, 0.25], ["S", "4a", 0, 0, 0]], "relaxed_in": "r²SCAN+rVV10", "starting_structure": "a guess, made by putting other elements into another crystal's structure, and relaxing or resizing it with learned potentials"}, "ground_state": {"method": "r²SCAN+rVV10", "program": "dft", "energy_above_hull_meV_per_atom": 0}, "notes_on_the_results": {"notes": ["By their coarse meshes of k-points, the list's energies can be several meV off.", "Learned potentials relaxed some other structures of this formula and put them higher, and DFT didn't calculate them, so one may still be lower.", "The magnetic order is undecided, since the lowest states are too close to rank with confidence. One of them has no moments, and the values are for another. The pairs that S bridges at over 140° are Y–S–Y at 5.47 Å (180°). DFT often gives a metal weak moments that the real one lacks, so this one's may not be real.", "No state is clearly lower than this one, of those found from seven collinear starts. The list's distances and energies, per magnetic atom, are from rougher runs with fewer k-points, on the structure relaxed from parallel spins. With the two compared states relaxed and with the full k-points, the best other state lies 2.8 meV per magnetic atom higher. Most of the moment lies outside the spheres of the atoms that count as magnetic, so these energies aren't couplings between those atoms' spins. One rougher run, whose opposed spins are slight within the atomic spheres, ended 1.5 meV per magnetic atom above parallel spins, and isn't counted among the other states. The atoms that count as magnetic here are 2/3 of the Y."]}}